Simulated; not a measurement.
{"formula": "Cs3Nb5O14", "space_group": "P31m", "property": "Bader charges", "method": {"name": "r²SCAN, with Bader's analysis of the density", "program": "our DFT code", "known_error": "In our tests on over 100 crystals, our DFT code's and VASP's mean charges of an element differed by 0.01 e in the median, and by about 0.3 e at most, in perchlorates, where our DFT code's match a calculation with all the electrons."}, "notes": ["Sites are numbered by element in the order of the structure's list, and are given only where an element's atoms differ by 0.05 e or more.", "A Bader charge is not an oxidation state: in a salt it's usually smaller, and in an alloy it also counts how the atoms share the space.", "Our own script averages the atoms' charges, and gives any maximum of the density on a bond between two like atoms of a non-metal or metalloid to those atoms.", "The remaining notes are on the crystal's structure and ground state.", "In a wide-gap oxide of Ti, V, Nb, Ta, Mo or W, the gap in r²SCAN is typically 0 to 15% below the measured edge of absorption, by our tests."], "structure": {"cell": {"a": 9.326, "c": 5.644}, "sites": [["Cs", "3c", 0.3807, 0, 0], ["Nb", "2b", "1/3", "2/3", 0.4864], ["Nb", "3c", 0.7704, 0, 0.5029], ["O", "2b", "1/3", "2/3", 0.7988], ["O", "3c", 0.1689, 0, 0.4458], ["O", "3c", 0.7447, 0, 0.8082], ["O", "6d", 0.1674, 0.7089, 0.3798]], "relaxed_in": "r²SCAN", "starting_structure": "a guess, made by putting other elements into a known structure and scaling its cell"}, "values": {"mean_charges_e": {"Cs": 0.9, "Nb": 2.74, "O": -1.17}, "charges_of_unlike_sites_e": {"Nb1": 2.68, "Nb2": 2.78, "O1": -1.11, "O2": -1.22, "O3": -1.04, "O4": -1.23}, "mean_basin_volumes_Å3": {"Cs": 35.6, "Nb": 11.3, "O": 18.3}}, "ground_state": {"method": "r²SCAN", "program": "our DFT code", "energy_above_hull_meV_per_atom": 68, "magnetic_order": "none"}, "run_times": {"this_property": ["Our DFT code, r²SCAN single point with Bader charges (22 atoms, 112 k-points): 53 s on 4 vCPUs (Intel Xeon)."]}}